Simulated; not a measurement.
{"reaction": "Rh(C2H4)2(acac) + Zn(C2H5)2 → Rh(C2H4)2(C2H5) + Zn(C2H5)(acac)", "what": "Exchange of ligands in the gas: acac on Rh changes places with C2H5 on the Zn of Zn(C2H5)2.", "abbreviations": {"acac": "acetylacetonate, C5H7O2"}, "about": "One reaction of two uncharged molecules in the gas. The first is a precursor for atomic layer or chemical vapour deposition, a fragment of one or the product of its earlier exchanges, and the other a co-reactant, etchant, by-product or radical that it may meet. Such reactions run where doses overlap, and are only analogues of those on a surface. The reaction was listed by rule, so the same pair may react faster in another way, and its molecules may never have been made. Each is taken as a monomer, though some, such as BH3 and many of Al's, dimerise. Formulas show which atoms are joined, and no multiple bonds.", "method": {"program": "PySCF 2.15.1, in Gaussian basis sets with density fitting. Elements beyond Kr have scalar-relativistic core potentials, and lighter ones no relativity.", "search": "The learned potential OrbMol-v2 searched each molecule's shapes, conformers and spins. It sought the path from random guesses with the bonds half made, and by drawing the free molecules together, and followed each saddle down on both sides. Isomers of one complex are taken to interconvert freely.", "structures": "The lowest few forms of each molecule and the lowest path's saddles were relaxed in ωB97X-D3(BJ), in def2-TZVP with def2-SVP on C and H. So were that path's intermediates, and the reactants' complex and the deepest one where the potential binds them by over 34 kJ/mol, in one whole spin. That functional also gave the harmonic vibrations (by finite differences), the dipoles, the Mayer bond orders and the Hirshfeld charges, whose free atoms are spherical, spin-restricted Hartree–Fock ones.", "energies": "Single points on those structures in def2-TZVPD, with no counterpoise correction. ωB97M-V is the main method, and each molecule has the spin that is lowest in it. Open shells are unrestricted, and so is a singlet saddle, pair's complex or molecule with a partly filled d shell, where ωB97X-D3(BJ) finds that lower. Those states were tested for stability only in that functional, from which the others start. The d⁰ molecules of Cr, Ru and Os were tested too, unless a doubt says otherwise, but are taken as open shells only where all four functionals prefer that by 8 kJ/mol or more, since exact exchange favours it. Other singlet molecules are restricted and untested. r²SCAN has no exact exchange, and usually puts barriers too low. Spin–orbit coupling is left out, but for the levels of free O, OH and halogen atoms, which are from separate first-order PBE0 runs in our DFT code.", "thermal_terms": "Ideal gases at 1 bar, of rigid rotors with unscaled harmonic vibrations, each in one conformer. The entropy of modes under about 100 cm⁻¹ is damped by Grimme's formula. All the methods share these terms."}, "known_errors": ["Against measurements on small molecules, ωB97M-V missed three of our five marks. Its reaction enthalpies are off by 7 kJ/mol on average (8%) in 27 cases with no transition metal, which passed, and by 20 (24%) in 14 with one, which missed. Its 16 rates of abstraction are off threefold on average, which passed. Its 12 other rates are off twentyfold, and their changes between like cases by 106%, which missed. The worst are its only two of transition metals: Ti(NMe2)4 with NH3 is ten million times too slow, for no known reason, and Fe(CO)4 with H2, which changes spin, 20,000 times too fast. Its 20 activation energies are off by 7 kJ/mol (42%), which missed. In that order CCSD(T), which lacks that Ti case, is off by 6%, 16%, elevenfold, eightfold and 21%. Four more cases have no calculated rate. Nearly all the rates are of silanes and germanes, and none is of Mo, W, Ru, Rh or Ir, nor of an exchange between centres, a silylation, an addition to an oxo or a transfer of O.", "In 47 random cases with a rate, most of them small, a separate search from other random starts gave one over ten times higher in 1 (2%), by 300,000 times, and over ten times lower in 2.", "DFT refines only the potential's lowest saddle for a stage, unless that fails. "], "molecules": {"Rh(C2H4)2(acac)": {"spin": "singlet", "reacting_bonds": ["Rh–O 2.05 Å, order 0.36; summed over that group's 2 donor atoms, 0.72"], "charges_e": ["Rh +0.36"], "dipole_D": 1.29, "symmetry_number": 2}, "Zn(C2H5)2": {"spin": "singlet", "reacting_bonds": ["Zn–C 1.96 Å, order 0.97"], "charges_e": ["Zn +0.48"], "dipole_D": 0.13, "symmetry_number": 2}, "Rh(C2H4)2(C2H5)": {"spin": "singlet", "reacting_bonds": ["Rh–C 1.96 Å, order 1.05"], "charges_e": ["Rh +0.34"], "dipole_D": 0.9, "symmetry_number": 1}, "Zn(C2H5)(acac)": {"spin": "singlet", "reacting_bonds": ["Zn–O 1.95 Å, order 0.51; summed over that group's 2 donor atoms, 1.01"], "charges_e": ["Zn +0.51"], "dipole_D": 3.21, "symmetry_number": 1}}, "reaction_enthalpy_at_298_K_kJ_mol": {"ωB97M-V": 10.4, "PW6B95-D3(BJ)": 7.7, "PBE0-D3(BJ)": 4.9, "r²SCAN-D4": 5.9, "range": "5.5 kJ/mol, of values near zero", "signs": "agree"}, "of_which_zero_point_kJ_mol": -5.5, "reaction_entropy_at_298_K_J_mol_K": 13.7, "ωB97M-V_reaction_free_energy_at_1_bar_kJ_mol": {"100 °C": 5.2, "200 °C": 3.5, "300 °C": 1.7, "400 °C": -0.1}, "paths": [{"whole_spin": "singlet", "tries": 248, "path": "The lowest found, which DFT didn't confirm whole, so it has no rate. A lower one may exist.", "stages": [{"no_saddle_in_DFT": "The potential has one between the reactants' complex and the products' complex. Its run crashed, or ran out of time or memory."}], "lowest_complexes_found": [{"what": "the products' complex", "enthalpy_over_the_free_reactants_at_298_K_kJ_mol": {"ωB97M-V": -52.7, "PW6B95-D3(BJ)": -52.7, "PBE0-D3(BJ)": -52.5, "r²SCAN-D4": -59.4, "range": "6.9 kJ/mol, 13% of their mean size", "signs": "agree"}, "entropy_at_298_K_J_mol_K": -185.1, "parting": ["Rh–O 2.29 Å, order 0.06", "Zn–C 5.47 Å, order 0.00"], "forming": ["Rh–C 2.00 Å, order 1.03", "Zn–O 1.96 Å, order 0.38; summed over that group's 2 donor atoms, 0.87"], "charge_on_the_first_reactants_atoms_e": -0.15}]}], "run_times": ["search over shapes, conformers and spins, with the learned potential OrbMol-v2 (27 atoms): 146 s on 16 vCPUs (AMD EPYC).", "ωB97X-D3(BJ) relaxations and vibrations, and single points in four functionals, in PySCF (27 atoms): 2,553 s on 16 vCPUs (Intel Xeon).", "search over shapes, conformers and spins, with the learned potential OrbMol-v2, 3 runs (15 to 22 atoms): 30 to 106 s each on 4 vCPUs (AMD EPYC).", "ωB97X-D3(BJ) relaxations and vibrations, and single points in four functionals, in PySCF, 3 runs (15 to 22 atoms): 303 to 2,229 s each on 8 vCPUs (AMD EPYC).", "search for a reaction's path, with the learned potential OrbMol-v2, 2 runs (42 atoms): 5,070 to 8,188 s each on 16 vCPUs (AMD EPYC).", "a saddle search in PySCF, with no result as it passed its time limit: 60,004 s on 32 vCPUs (AMD EPYC).", "a saddle search in PySCF, with no result as it passed its time limit: 60,004 s on 60 vCPUs (AMD EPYC).", "ωB97X-D3(BJ) relaxation of a complex, its vibrations, and single points in four functionals, in PySCF (42 atoms): 10,706 s on 32 vCPUs (Intel Xeon)."]}